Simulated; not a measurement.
{"material": "P31c Ge₃N₄(10-10) on F-43m AlAs(110)", "family": "junctions of semiconductors and insulators", "design": {"substrate": "AlAs", "film": "Ge3N4", "fit": 1}, "method": "One abrupt interface between two stoichiometric slabs in vacuum, at 0 K, with the film strained to the substrate. Indices are on the axes of each space group's standard setting. Each crystal was relaxed beforehand in r²SCAN+rVV10 in VASP. The learned potential PET-MAD ranked its faces and endings, and with D3 chose the arrangement, and but for magnetic metals and some other magnets set the film's thinning and inner displacements and each slab's far face, which DFT holds as they are. r²SCAN+rVV10 in our DFT code (PAW, 480 eV, dipole correction) relaxed up to 6 Å on each side of the interface, and the same atoms of each slab alone, for up to three pairs of endings. The values are those of the pair with the highest work of separation less the cost of its two cuts, which is the potential's less what the bare slabs gain in DFT. Band edges are those of the unstrained bulk crystals in HSE06, plus any spin–orbit shift from r²SCAN in VASP, lined up by the atoms' potentials in each slab's middle, and followed to the interface along any field there.", "check_against_measurements": {"summary": "The valence offsets were compared with published measurements on 103 pairs, whatever face was measured, and the conduction offsets on 40, many of them derived from measured gaps. They were 0.91 and 0.93 eV off (root mean square). Half of the valence offsets were within 0.38 eV, but 19 missed by over 1 eV, and the worst by 3.9 eV. Sorted afterwards, those with a face that is said to be made neutral by a partly filled plane, or with a warning of a field, did no better than predicting no change, and those with a gap of over 6 eV were about 1.2 eV off. The work and the dipole are unchecked. About a fifth of the library was added after this comparison: most of its magnets, ordered alloys and semimetals, every crystal of over 24 atoms, and those with Pr, Nd or a noble gas.", "properties": {"valence offset": {"bar": "missed, with a mean error in a change of 0.92 eV, against a bar of 0.35 and 1.76 for predicting no change", "least_change_taken_as_resolved": "0.95 eV"}, "conduction offset": {"bar": "missed, with a mean error in a change of 0.70 eV, against a bar of 0.35 and 1.42 for predicting no change", "least_change_taken_as_resolved": "0.95 eV"}}}, "known_limit": "Our DFT code often warns that a k-mesh, which is shifted off Γ, lacks the crystal's symmetry. For 107 bulk crystals with that warning, the HSE06 gaps were within 0.1 eV of VASP's. Its effect on the slabs is untested.", "warnings": ["Only those faces of Ge₃N₄ that have small cells were tried, so it may have one of lower energy.", "Nothing tests how far the two crystals would react in time, or whether this interface could be grown. Other faces, endings or oxygen contents can give very different values."], "caution": "Some of these results are doubtful; see the notes after them.", "substrate": {"formula": "AlAs", "space_group": "F-43m", "lattice_lengths_A": [5.667, 5.667, 5.667], "face": "(110)", "cells_in_the_ending": 1, "outer_planes_before_relaxing": "AlAs, AlAs at 2.0 Å", "on_the_relaxed_bare_face": "each element's outermost atom lies at a depth of 0.0 Å for As and 0.7 Å for Al", "hse06_gap_eV": 1.98, "r2scan_rvv10_gap_without_spin_orbit_coupling_eV": 1.76, "spin_orbit_coupling_included": true, "bare_ionisation_energy_eV": 5.74, "bare_electron_affinity_eV": 3.76}, "film": {"formula": "Ge3N4", "space_group": "P31c", "lattice_lengths_A": [8.207, 8.207, 5.936], "face": "(10-10)", "cells_in_the_ending": 1, "outer_planes_before_relaxing": "Ge, GeN at 0.7 Å, N₄ at 1.3 Å, Ge at 1.8 Å (the cut goes through a plane of Ge₂, and leaves it partly filled, with Ge)", "on_the_relaxed_bare_face": "each element's outermost atom lies at a depth of 0.0 Å for Ge and 0.1 Å for N", "note": "The lattice lengths are the unstrained crystal's, and the bare levels the strained film's.", "hse06_gap_eV": 3.82, "r2scan_rvv10_gap_without_spin_orbit_coupling_eV": 2.77, "spin_orbit_coupling_included": true, "bare_ionisation_energy_eV": 6.37, "bare_electron_affinity_eV": 2.55}, "fit": "1 cell of Ge₃N₄(10-10) on 2 of AlAs(110), with [0001] along [001], in 45.4 Å² and 120 atoms; the film is strained by −2.4% and −4.5% in the plane and +2.5% along its normal", "values": {"valence_offset_eV": -0.52, "conduction_offset_eV": 1.32, "work_of_separation_J_per_m2": 2.43, "shortest_distance_across_A": 1.83, "interface_dipole_eV": 0.11, "alignment": "straddling (type I), with the lower conduction edge in AlAs and the higher valence edge in AlAs"}, "standard_errors": {}, "definitions": {"valence_offset_eV": "The film's valence edge less the substrate's.", "conduction_offset_eV": "The film's conduction edge less the substrate's.", "work_of_separation_J_per_m2": "The energy to part the interface into two relaxed slabs, with the film still strained.", "shortest_distance_across_A": "The shortest distance between an atom of the substrate and one of the film.", "interface_dipole_eV": "How far joining raises the film's levels against the substrate's, from where a common vacuum level puts them."}, "search": ["the learned potential PET-MAD, with D3's dispersion, relaxed 32 placings, and has a work of separation of 2.27 J/m² for this one", "AlAs ends, before relaxing and in one cell of its face, in AlAs, AlAs at 2.0 Å", "Ge₃N₄ ends, before relaxing and in one cell of its face, in Ge, GeN at 0.7 Å, N₄ at 1.3 Å, Ge at 1.8 Å (the cut goes through a plane of Ge₂, and leaves it partly filled, with Ge)"], "other_endings": [], "bonding": "shortest distance across 1.83 Å (N–Al, the film's atom first); contacts within 1.17 times their covalent radii and 0.7 Å of both atoms' shortest: N–Al 6.6 per nm² at 1.83–2.11 Å, Ge–As 2.2 per nm² at 2.52 Å, Ge–Al 2.2 per nm² at 2.52 Å", "structure": {"cell_A": [[0.0, 5.667, 0.0], [-8.015, 0.0, 0.0], [0.0, 0.0, 53.76]], "symbols": "Al As Al As Al As Al As Al As Al As Al As Al As Al As Al As Al As Al As Al As Al As Al As Al As Al As Al As Ge Ge N N N N N Ge Ge Ge Ge N N N N N N Ge Ge Ge Ge N N N N N Ge Ge Ge Ge N N N N N Ge Ge Ge Ge N N N N N N Ge Ge Ge Ge N N N N N Ge Ge Ge Ge N N N N N Ge Ge Ge Ge N N N N N N Ge Ge Ge Ge N N N N N Ge Ge", "substrate_atoms": 36, "positions_from_the_learned_potential_A": [[-4.01, 5.24, 7.82], [-2.01, 4.08, 7.14], [-2.0, 2.85, 9.26], [-4.01, 1.43, 9.38], [-4.01, 5.65, 11.38], [-2.0, 4.22, 11.34], [-2.0, 2.83, 13.36], [-4.01, 1.42, 13.36], [-4.01, 0.0, 15.37], [-2.0, 4.25, 15.37], [-2.0, 2.83, 17.37], [-4.01, 1.42, 17.37], [-4.01, 5.63, 19.36], [-1.99, 4.24, 19.36], [-1.95, 2.79, 21.39], [-4.03, 1.47, 21.25], [-3.99, 5.62, 23.13], [-1.77, 4.58, 23.08], [-0.0, 5.24, 7.82], [-6.01, 4.08, 7.14], [-6.01, 2.85, 9.26], [-0.0, 1.43, 9.38], [-8.01, 5.65, 11.38], [-6.01, 4.22, 11.34], [-6.01, 2.83, 13.36], [0.0, 1.42, 13.36], [0.0, 0.0, 15.37], [-6.01, 4.25, 15.37], [-6.01, 2.83, 17.37], [-8.01, 1.42, 17.37], [-0.03, 0.01, 19.41], [-6.05, 4.24, 19.37], [-6.12, 2.77, 21.38], [-0.05, 1.27, 21.51], [-6.49, 3.56, 25.42], [-6.06, 4.31, 23.19], [-3.5, 4.09, 46.62], [-1.77, 1.16, 45.75], [-3.19, 0.22, 46.32], [-2.45, 2.91, 45.75], [-0.17, 0.55, 45.96], [-5.14, 4.32, 45.77], [-5.77, 1.55, 45.36], [-4.61, 0.29, 45.11], [-5.53, 3.1, 44.5], [-2.49, 3.08, 43.88], [-7.43, 1.2, 44.46], [-7.15, 2.93, 43.72], [-1.62, 1.5, 43.74], [-4.15, 0.23, 43.3], [-4.18, 3.09, 43.26], [-1.61, 4.43, 43.17], [-7.05, 0.08, 43.04], [-7.9, 4.17, 42.68], [-2.44, 0.28, 42.67], [-5.52, 0.31, 42.11], [-4.45, 3.14, 41.48], [-5.39, 4.56, 40.99], [-5.42, 1.71, 40.97], [-0.1, 3.83, 40.88], [-2.36, 0.16, 40.83], [-2.93, 2.97, 40.5], [-1.72, 4.26, 40.17], [-6.72, 4.25, 39.77], [-2.72, 1.42, 39.57], [-5.73, 1.42, 39.18], [-6.94, 0.14, 38.85], [-6.37, 2.99, 38.52], [-4.1, 1.0, 38.47], [-1.42, 4.55, 38.38], [-1.38, 1.73, 38.36], [-0.43, 0.3, 37.84], [-1.5, 3.15, 37.24], [-6.46, 3.15, 36.7], [-3.9, 1.38, 36.69], [-3.05, 2.95, 36.36], [-5.57, 1.7, 36.07], [-0.13, 0.3, 36.03], [-0.13, 3.14, 36.04], [-5.57, 4.54, 36.0], [-3.06, 0.12, 35.71], [-3.9, 4.21, 35.37], [-6.46, 0.31, 35.36], [-1.5, 0.32, 34.82], [-0.43, 3.14, 34.22], [-1.38, 4.56, 33.7], [-1.42, 1.71, 33.69], [-4.1, 3.83, 33.59], [-6.37, 0.16, 33.54], [-6.94, 2.97, 33.21], [-5.73, 4.26, 32.88], [-2.72, 4.25, 32.49], [-6.73, 1.42, 32.29], [-1.72, 1.42, 31.9], [-2.93, 0.14, 31.57], [-2.36, 2.99, 31.24], [-0.1, 1.0, 31.18], [-5.43, 4.55, 31.09], [-5.39, 1.73, 31.08], [-4.43, 0.31, 30.55], [-5.52, 3.15, 29.96], [-2.41, 3.12, 29.44], [-7.91, 1.34, 29.38], [-7.04, 2.92, 29.0], [-1.58, 1.65, 28.78], [-4.17, 0.32, 28.73], [-4.1, 3.16, 28.83], [-1.53, 4.51, 28.74], [-7.09, 0.11, 28.36], [-7.91, 4.18, 28.0], [-2.47, 0.25, 28.08], [-5.54, 0.36, 27.48], [-4.35, 3.18, 27.05], [-5.4, 4.51, 26.52], [-5.26, 1.74, 26.28], [-0.12, 3.78, 26.21], [-2.52, 0.03, 26.27], [-2.93, 2.84, 25.94], [-1.76, 4.17, 25.5], [-3.58, 1.22, 25.25]], "relaxed_positions_A": [[-4.01, 5.24, 7.82], [-2.01, 4.08, 7.14], [-2.0, 2.85, 9.26], [-4.01, 1.43, 9.38], [-4.01, 5.65, 11.38], [-2.0, 4.22, 11.34], [-2.0, 2.83, 13.36], [-4.01, 1.42, 13.36], [-4.01, 0.0, 15.37], [-2.0, 4.25, 15.37], [-2.0, 2.83, 17.37], [-4.01, 1.42, 17.37], [-4.09, 5.64, 19.37], [-2.05, 4.25, 19.34], [-2.0, 2.89, 21.38], [-4.06, 1.53, 21.26], [-3.96, 5.73, 23.16], [-1.62, 4.86, 22.98], [-0.0, 5.24, 7.82], [-6.01, 4.08, 7.14], [-6.01, 2.85, 9.26], [-0.0, 1.43, 9.38], [-8.01, 5.65, 11.38], [-6.01, 4.22, 11.34], [-6.01, 2.83, 13.36], [0.0, 1.42, 13.36], [0.0, 0.0, 15.37], [-6.01, 4.25, 15.37], [-6.01, 2.83, 17.37], [-8.01, 1.42, 17.37], [-0.07, 0.0, 19.4], [-6.12, 4.19, 19.42], [-6.11, 2.79, 21.52], [-0.21, 1.2, 21.59], [-6.28, 3.63, 25.5], [-6.0, 4.42, 23.25], [-3.31, 4.37, 46.57], [-1.57, 1.44, 45.7], [-3.0, 0.5, 46.27], [-2.26, 3.19, 45.7], [0.02, 0.82, 45.91], [-4.95, 4.59, 45.72], [-5.58, 1.82, 45.31], [-4.42, 0.56, 45.06], [-5.34, 3.38, 44.45], [-2.3, 3.36, 43.83], [-7.24, 1.48, 44.41], [-6.96, 3.2, 43.67], [-1.43, 1.78, 43.69], [-3.95, 0.5, 43.25], [-3.99, 3.36, 43.21], [-1.42, 4.7, 43.12], [-6.86, 0.35, 42.99], [-7.71, 4.44, 42.63], [-2.25, 0.55, 42.62], [-5.33, 0.58, 42.06], [-4.25, 3.41, 41.43], [-5.2, 4.84, 40.94], [-5.23, 1.99, 40.92], [0.1, 4.11, 40.83], [-2.17, 0.44, 40.78], [-2.74, 3.25, 40.45], [-1.53, 4.53, 40.12], [-6.53, 4.53, 39.72], [-2.53, 1.7, 39.52], [-5.53, 1.7, 39.13], [-6.75, 0.41, 38.8], [-6.18, 3.27, 38.47], [-3.91, 1.28, 38.42], [-1.23, 4.82, 38.33], [-1.19, 2.0, 38.31], [-0.23, 0.58, 37.79], [-1.3, 3.43, 37.2], [-6.26, 3.42, 36.65], [-3.71, 1.66, 36.64], [-2.86, 3.23, 36.31], [-5.38, 1.98, 36.02], [0.06, 0.58, 35.98], [0.06, 3.41, 35.99], [-5.38, 4.81, 35.95], [-2.86, 0.39, 35.66], [-3.71, 4.49, 35.32], [-6.26, 0.58, 35.31], [-1.31, 0.59, 34.77], [-0.23, 3.41, 34.17], [-1.19, 4.84, 33.65], [-1.22, 1.99, 33.64], [-3.91, 4.11, 33.54], [-6.17, 0.44, 33.49], [-6.75, 3.25, 33.16], [-5.53, 4.53, 32.83], [-2.52, 4.53, 32.44], [-6.53, 1.7, 32.24], [-1.53, 1.7, 31.85], [-2.74, 0.41, 31.52], [-2.17, 3.27, 31.19], [0.1, 1.28, 31.13], [-5.23, 4.82, 31.04], [-5.2, 2.0, 31.03], [-4.24, 0.58, 30.49], [-5.32, 3.43, 29.91], [-2.21, 3.41, 29.39], [-7.72, 1.63, 29.34], [-6.84, 3.19, 28.95], [-1.38, 1.96, 28.72], [-3.98, 0.63, 28.67], [-3.9, 3.46, 28.77], [-1.34, 4.81, 28.69], [-6.92, 0.4, 28.28], [-7.72, 4.45, 27.97], [-2.27, 0.55, 28.03], [-5.35, 0.63, 27.42], [-4.09, 3.52, 26.98], [-5.22, 4.79, 26.44], [-5.08, 2.06, 26.24], [0.08, 3.99, 26.2], [-2.31, 0.33, 26.21], [-2.75, 3.15, 25.77], [-1.51, 4.46, 25.46], [-3.42, 1.48, 25.18]], "largest_force_eV_per_A": 0.021}, "notes_on_the_results": {"warnings": ["The slab of Ge₃N₄ carries a field, by which its levels are put 0.22 eV lower at the interface than in its middle. The values are less sure for that.", "Alone, the slab of Ge₃N₄ has states deep in its gap, as a face that isn't fully reconstructed does. Its bare levels, the dipole and the work may therefore be far from a real surface's, and so may the line-up where the crystals hardly bond.", "The joined cell has rearranged, moving an atom of Al in AlAs by 3.4 Å, and another search could end elsewhere.", "The crystals have begun to react or mix, and the values include that. These atoms have lost at least half of their shortest bonds to their own crystal, and are bonded to the other: 1 Al of AlAs (from As to N)."]}, "run_times": ["structure search with the learned potential PET-MAD and D3 (120 atoms): 353 s on 16 vCPUs (Intel Xeon).", "r²SCAN+rVV10 potentials and edges of a bulk crystal in our DFT code, 2 runs (2 to 28 atoms): 4 to 26 s each on 16 vCPUs (AMD EPYC).", "HSE06 band edges of a bulk crystal in our DFT code (2 atoms): 6 s on 16 vCPUs (AMD EPYC).", "HSE06 band edges of a bulk crystal in our DFT code (28 atoms): 16 s on 60 vCPUs (AMD EPYC).", "r²SCAN+rVV10 relaxation of a slab in our DFT code, 3 runs (36 to 120 atoms): 20 to 950 s each on 16 vCPUs (AMD EPYC, Intel Xeon).", "r²SCAN+rVV10 single point of a slab in our DFT code, 3 runs (36 to 120 atoms): 17 to 176 s each on 16 vCPUs (AMD EPYC, Intel Xeon)."]}